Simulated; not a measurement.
{"title": "Ordered monolayers of R–NH₂ (R = octyl) on bare Rh(111)", "method": "Plane-wave PAW DFT in VASP 6.6.1, at 0 K with no vibrations. rev-vdW-DF2 relaxed the structures, and r²SCAN+rVV10, optB88-vdW and BEEF-vdW are single points on those. The three vdW-DFs use VASP's recommended PAW datasets at 500 eV, and r²SCAN+rVV10 harder ones at 600 eV. The single points have real-space projectors, a dipole correction and on a metal a finer mesh of k-points than the relaxations. Smearing is Gaussian, of 0.15 eV on a metal and otherwise 0.03, and energies are extrapolated to none. At each density, rigid molecules with extended chains were packed from random starts, the learned potential PET-MAD-S with D3 relaxed and varied the best of those, and DFT relaxed the lowest few. The free molecule is the lowest of up to four conformers, with its chain extended.", "known_errors": "This kind of calculation missed our marks against measured monolayers, each of which was compared at its measured density, or else at the one with the lowest energy per molecule. For 33 layers the change of work function was off by 0.5 to 0.6 eV (69 to 87%, by the functional), mostly too negative, which is about as poor as guessing one value. Only 8 of those were measured from a clean face, and there rev-vdW-DF2 was off by 0.4 eV (56%). The tilts of 22 were off by 23° (109%), mostly too large. The thicknesses of 13 were off by 18%, and the densities of 18 by 19%, both mostly too small. The energies are unchecked. A second, harder search of 55 random layers found a packing over 0.1 eV lower for 3 of them, by up to 0.3 eV (16%). It moved their changes of work function, which depend strongly on the packing, by about 0.14 eV (12%) on average, and by up to 1.6 eV. Finer k-points moved 16 layers' energies by at most 0.02 eV (0.3% on average). The layer is a perfect crystal with at most three molecules in its cell, on a flat face. So small a cell can space the heads unevenly, which overstates a layer's crowding. A real layer has disordered chains, domains and pinholes, and may rebuild the face, as thiolates do on Cu, Ag and Au by binding adatoms. The search started from the stated form of the head, with acidic protons free to move, so another form may be lower. No barrier to forming the layer, or to its falling apart, was calculated. The energies leave out the entropy that a gas loses on binding, and any solvent, so they don't by themselves say which density forms. ", "face": {"name": "bare Rh(111)", "made": "The slab was cut from the bulk crystal, with 4 atomic layers. The lowest 2 are held at the bulk's places. It keeps the lattice constants of r²SCAN+rVV10, and was relaxed again in each layer's own cell.", "caveat": "In r²SCAN+rVV10 this slab is slightly lower with weak magnetic moments, which are probably an artefact of the functional."}, "molecule": {"formula": "C₈H₁₉N", "smiles": "NCCCCCCCC", "R": "octyl"}, "equation": "R–NH₂ → RNH₂*", "notation": "* marks what is on the face, and a negative energy is downhill from the clean face and the gas. A tilt is from the face's normal, and the thickness runs from the clean face's highest atom to each molecule's highest, both other than H, and is averaged over the cell's molecules. The change of work function is that of the vacuum level over the face, against that under the slab.", "layers": [{"molecules_per_nm²": 5.36, "area_per_molecule_Å²": 18.6, "molecules_in_the_cell": 1, "k_points": "10×10", "energy_of_the_equation_per_molecule_eV": {"rev-vdW-DF2": -1.53, "r²SCAN+rVV10": -1.65, "optB88-vdW": -1.8, "BEEF-vdW": -1.09}, "energy_per_area_in_rev-vdW-DF2_eV_per_nm²": -8.2, "change_of_work_function_eV": {"rev-vdW-DF2": -3.38, "r²SCAN+rVV10": -3.41, "optB88-vdW": -3.36, "BEEF-vdW": -3.3}, "work_function_of_the_clean_slab_eV": {"rev-vdW-DF2": 5.46, "r²SCAN+rVV10": 5.25, "optB88-vdW": 5.46, "BEEF-vdW": 5.36}, "tilt_of_each_tail_degrees": [6], "thickness_Å": 12.2, "gauche_bonds_within_the_cell's_tails": 0, "each_molecule's_bonds_to_the_face_Å": ["N–Rh 2.16"], "packings_relaxed_with_the_potential": 55, "DFT's_other_packings_above_it_eV_per_molecule": [0.0, 0.06]}, {"molecules_per_nm²": 4.6, "area_per_molecule_Å²": 21.7, "molecules_in_the_cell": 2, "k_points": "5×9", "energy_of_the_equation_per_molecule_eV": {"rev-vdW-DF2": -1.59, "r²SCAN+rVV10": -1.74, "optB88-vdW": -1.86, "BEEF-vdW": -1.05}, "energy_per_area_in_rev-vdW-DF2_eV_per_nm²": -7.3, "change_of_work_function_eV": {"rev-vdW-DF2": -3.13, "r²SCAN+rVV10": -3.15, "optB88-vdW": -3.13, "BEEF-vdW": -3.05}, "work_function_of_the_clean_slab_eV": {"rev-vdW-DF2": 5.46, "r²SCAN+rVV10": 5.25, "optB88-vdW": 5.46, "BEEF-vdW": 5.36}, "tilt_of_each_tail_degrees": [38, 37], "thickness_Å": 10.2, "gauche_bonds_within_the_cell's_tails": 0, "each_molecule's_bonds_to_the_face_Å": ["N–Rh 2.17", "N–Rh 2.18"], "packings_relaxed_with_the_potential": 80, "DFT's_other_packings_above_it_eV_per_molecule": [0.05, 0.13]}, {"molecules_per_nm²": 4.02, "area_per_molecule_Å²": 24.9, "molecules_in_the_cell": 1, "k_points": "9×9", "energy_of_the_equation_per_molecule_eV": {"rev-vdW-DF2": -1.71, "r²SCAN+rVV10": -1.89, "optB88-vdW": -1.98, "BEEF-vdW": -1.13}, "energy_per_area_in_rev-vdW-DF2_eV_per_nm²": -6.9, "change_of_work_function_eV": {"rev-vdW-DF2": -2.88, "r²SCAN+rVV10": -2.9, "optB88-vdW": -2.88, "BEEF-vdW": -2.8}, "work_function_of_the_clean_slab_eV": {"rev-vdW-DF2": 5.46, "r²SCAN+rVV10": 5.24, "optB88-vdW": 5.45, "BEEF-vdW": 5.35}, "tilt_of_each_tail_degrees": [47], "thickness_Å": 9.0, "gauche_bonds_within_the_cell's_tails": 0, "each_molecule's_bonds_to_the_face_Å": ["N–Rh 2.15"], "packings_relaxed_with_the_potential": 62, "DFT's_other_packings_above_it_eV_per_molecule": [0.0, 0.03]}], "between_the_densities": {"molecules_per_nm²_with_the_lowest_energy_per_molecule": {"rev-vdW-DF2": 4.02, "r²SCAN+rVV10": 4.02, "optB88-vdW": 4.02, "BEEF-vdW": 4.02}, "one_density_is_within_0.05_eV_of_the_lowest_in_every_method": true, "energy_of_each_added_molecule_eV": {"from 4.02 to 4.60 per nm²": {"rev-vdW-DF2": -0.7, "r²SCAN+rVV10": -0.7, "optB88-vdW": -1.0, "BEEF-vdW": -0.4}, "from 4.60 to 5.36 per nm²": {"rev-vdW-DF2": -1.2, "r²SCAN+rVV10": -1.1, "optB88-vdW": -1.4, "BEEF-vdW": -1.4}}, "note": "An added molecule's energy is a small difference between two layers, which magnifies their errors several times."}, "structure_of_one_layer": {"molecules_per_nm²": 4.6, "cell_Å": [[-6.696, -6.959, 0.0], [4.018, -2.32, 0.0], [0.0, 0.0, 36.0]], "atoms_Å": ["Rh 2.68 -3.09 1.00 held", "Rh 0.00 -1.55 3.19 held", "Rh 1.34 -2.31 5.38", "Rh 2.68 -3.09 7.53", "Rh 0.00 -3.09 1.00 held", "Rh 1.34 -3.87 3.19 held", "Rh -1.34 -2.32 5.37", "Rh -0.00 -3.09 7.53", "Rh -2.68 -7.73 1.00 held", "Rh -5.36 -6.19 3.19 held", "Rh -4.02 -6.96 5.36", "Rh -2.66 -7.72 7.51", "Rh 1.34 -0.77 1.00 held", "Rh 2.68 -1.55 3.19 held", "Rh 0.01 -0.01 5.37", "Rh 1.34 -0.78 7.65", "Rh -1.34 -5.41 1.00 held", "Rh 0.00 -6.19 3.19 held", "Rh -2.67 -4.63 5.35", "Rh -1.35 -5.43 7.51", "Rh -4.02 -5.41 1.00 held", "Rh -2.68 -6.19 3.19 held", "Rh -1.34 -6.96 5.33", "Rh -4.02 -5.40 7.49", "Rh -2.68 -3.09 1.00 held", "Rh -1.34 -3.87 3.19 held", "Rh 0.01 -4.64 5.38", "Rh -2.70 -3.09 7.64", "N -2.59 -3.27 9.80", "C -3.79 -3.58 10.62", "C -3.47 -4.53 11.78", "C -4.70 -4.90 12.61", "C -4.37 -5.85 13.76", "C -5.59 -6.26 14.59", "C -5.23 -7.18 15.76", "C -6.44 -7.62 16.59", "C -6.08 -8.52 17.77", "H -2.11 -2.43 10.12", "H -1.92 -4.05 9.82", "H -4.55 -4.04 9.95", "H -4.21 -2.63 10.99", "H -3.01 -5.45 11.36", "H -2.71 -4.07 12.44", "H -5.46 -5.37 11.94", "H -5.17 -3.99 13.01", "H -3.88 -6.76 13.36", "H -3.63 -5.37 14.42", "H -6.10 -5.36 14.97", "H -6.32 -6.77 13.94", "H -4.51 -6.66 16.43", "H -4.71 -8.08 15.38", "H -7.15 -8.15 15.92", "H -6.98 -6.72 16.95", "H -5.41 -8.00 18.47", "H -5.56 -9.43 17.43", "H -6.98 -8.83 18.33", "N 1.61 -0.46 9.79", "C 2.01 -1.50 10.76", "C 0.83 -2.04 11.54", "C 1.27 -2.95 12.69", "C 0.12 -3.38 13.61", "C 0.56 -4.25 14.78", "C -0.59 -4.67 15.70", "C -0.14 -5.57 16.85", "C -1.30 -6.01 17.75", "H 0.77 0.05 10.10", "H 2.36 0.24 9.66", "H 2.76 -1.07 11.46", "H 2.51 -2.31 10.18", "H 0.25 -1.19 11.96", "H 0.16 -2.58 10.84", "H 2.03 -2.42 13.30", "H 1.77 -3.85 12.29", "H -0.39 -2.47 13.99", "H -0.64 -3.92 13.01", "H 1.06 -5.16 14.39", "H 1.33 -3.71 15.37", "H -1.36 -5.19 15.11", "H -1.07 -3.76 16.11", "H 0.62 -5.05 17.45", "H 0.36 -6.47 16.43", "H -2.06 -6.57 17.18", "H -1.80 -5.14 18.21", "H -0.95 -6.67 18.57"]}, "run_times": ["rev-vdW-DF2 relaxation of a molecule in VASP, with the learned potential PET-MAD-S choosing the steps, 2 runs (28 atoms): 209 to 240 s each on 32 vCPUs (AMD EPYC, Intel Xeon).", "single points of a molecule in VASP, in rev-vdW-DF2, optB88-vdW, BEEF-vdW (28 atoms): 288 s on 32 vCPUs (AMD EPYC).", "single points of a molecule in VASP, in r²SCAN+rVV10 (28 atoms): 267 s on 32 vCPUs (AMD EPYC).", "search over packings with the learned potential PET-MAD-S and D3, 2 runs (40 to 44 atoms): 211 to 224 s each on 16 vCPUs (AMD EPYC).", "rev-vdW-DF2 relaxation in VASP, with the learned potential PET-MAD-S choosing the steps, 13 runs (12 to 44 atoms): 763 to 4,633 s each on 16 vCPUs (AMD EPYC, Intel Xeon).", "single points in VASP, in rev-vdW-DF2, optB88-vdW, BEEF-vdW, 7 runs (12 to 44 atoms): 1,677 to 5,321 s each on 16 vCPUs (AMD EPYC, Intel Xeon).", "single points in VASP, in r²SCAN+rVV10, 6 runs (12 to 84 atoms): 1,604 to 8,310 s each on 32 vCPUs (AMD EPYC, Intel Xeon).", "single points in VASP, in rev-vdW-DF2, with spin, 2 runs (40 to 44 atoms): 1,293 to 1,372 s each on 16 vCPUs (AMD EPYC).", "search over packings with the learned potential PET-MAD-S and D3 (84 atoms): 328 s on 32 vCPUs (Intel Xeon).", "rev-vdW-DF2 relaxation in VASP, with the learned potential PET-MAD-S choosing the steps, 3 runs (84 atoms): 2,143 to 4,999 s each on 32 vCPUs (AMD EPYC, Intel Xeon).", "single points in VASP, in rev-vdW-DF2, optB88-vdW, BEEF-vdW (84 atoms): 4,862 s on 32 vCPUs (AMD EPYC).", "single points in VASP, in rev-vdW-DF2, with spin (84 atoms): 1,439 s on 32 vCPUs (Intel Xeon)."]}